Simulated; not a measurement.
{"property": "local vibrational modes of a defect", "host": "wurtzite GaN", "formula": "GaN", "defect": "In on a site of Ga paired with an interstitial H", "symbol": "In_Ga–H_i", "charge": "-1", "space_group_of_the_host": "P6_3mc", "series": ["Local modes of an interstitial H paired with another defect, in wurtzite GaN", "Local modes of In_Ga–H_i in wurtzite GaN, by charge", "Local modes of In_Ga–H_i(-1) across hosts"], "method": "Every value is calculated by DFT, and not measured, in the plane-wave PAW program VASP 6.6.1, and is in the meta-GGA r²SCAN unless it's under another method's name. The cell has 156 sites, on the lattice of r²SCAN in our DFT code, with one mean-value k-point, a cutoff of 500 eV and the PAW files Ga_d_GW, H_GW, In_d and N_GW_new. Its charge has a uniform background, and its forces no correction for that. Each run began with a rough one in PBEsol, from neutral atoms, whose mismatch in charge can set off a BRMIX warning there. The form and spin that it starts from were the lowest at this charge in HSE06, in a search of many sites, shapes and spins in our DFT code, on an earlier build, in which this charge is stable for some Fermi levels. That leaves out states whose carrier spreads into the host's bands. Such a search misses a lower form in about 4% of cases. r²SCAN relaxed that start, and moved the light atom (H#1) by ±0.02 Å along three axes. The other force constants began as the perfect supercell's in r²SCAN, with guessed springs for new bonds. Those that a local mode needs were then calculated, by further moves along it, until at least 95% of it lay along calculated moves. That analysis is by our own code. To compare methods, r²SCAN, the screened hybrid HSE06 and the GGAs PBEsol and RPBE were each set to relax the defect in a cell of 72 sites with one k-point, and to move it there along the highest of those modes, up to three (only the highest of a degenerate set), allowing for a small change in their shape. All keep that one lattice. Each method's own would change its values. There is no dispersion term, spin–orbit coupling, temperature or zero-point expansion of the lattice.", "lab_check": "For modes of H, r²SCAN passed a check against 43 measured lines, mostly stretches, in Si, Ge, III–V and II–VI compounds and oxides. Taking the anharmonic fundamental where one is given, it was 3.3% off on average and 12% at worst, and its changes between defects in one host were 15% off, with the right sign in all 61 that were over 3%. Ten of those stretches have only a harmonic value, which was 5% too high on average. With the same anharmonic shifts, HSE06 was about 4% off (mostly too high), PBEsol 6% (mostly too low) and RPBE 3%. Over both H and heavier atoms, 45 isotope shifts were 4.6% off. Most of the measured lines were read in abstracts, reviews and tables, and no mode in a gap of the host's bands was among them.", "known_error": "Most defects' modes in such crystals differ by under 3% between this cell and a smaller one. But among those for which the smaller was given up, as here, they differed by up to 15%, and no cell larger than this one was tried. Harder PAW files at 950 eV changed 115 defects' modes by 0.5% on average and 7% at most. Moving every atom changed three defects' by at most 0.2%. A mode near a band's edge can count as local in one cell and not in another, and one can be missed if it's weakly localised, above all in a gap, or if it lies mostly on a displaced neighbour. Under 1,000 cm⁻¹ HSE06's values, which come from its forces, are now and then rough. ", "definitions": "A local mode here lies outside the perfect crystal's phonon bands (over 1% above their top, or in a gap and 2.5% clear of them), and has at least 30% of its kinetic energy on the light atoms and their neighbours. The defect's other atoms may have modes of their own, which are given apart, and only where they were calculated and lie over 2% above the bands. The point group is that of the atoms within about 3 Å of the defect, to 0.05 Å. Modes that it makes degenerate are given as one, at their mean, since the cell's shape and its k-points can split them, and can lower the point group too. Wavenumbers are harmonic unless they're called anharmonic, and are for each element's commonest isotope. Whether a mode shows in infrared absorption or Raman scattering isn't calculated. A light atom's force constants and own wavenumbers are with every other atom held, along its three principal axes, and aren't lines of a spectrum. Its quartiles are those of the wavenumbers among which its kinetic energy along that axis is shared once all atoms move. Inside the host's bands these are rough, since they rest mostly on the perfect crystal's force constants, and are no sharp lines. A small v is a vacancy.", "notes": ["A smaller cell, of 72 sites, was tried first and given up. A light atom's bond came out 0.6% off the search's."], "structure_in_r²SCAN": {"shape": "One In lies on a 4-fold site of Ga, with 1 H at 1.93 Å and 4 N at 2.14 to 2.15 Å. One H lies between the sites, with 2 Ga at 1.83 to 1.84 Å and 1 In at 1.93 Å. Those two atoms are 1.93 Å apart.", "point_group": "Cs", "atoms_Å": {"H#1": "0.000 0.000 0.000", "Ga#2": "-0.020 1.724 -0.627", "Ga#3": "1.486 -0.884 -0.630", "In#4": "-1.573 -0.907 -0.654"}, "largest_force_left_eV/Å": 0.005}, "electrons_in_r²SCAN": {"net_spin_μB": 0, "least_gap_within_one_spin_at_the_k_point_eV": 2.12, "energies_of_other_net_spins_above_it_unrelaxed_with_72_sites_and_one_k_point_eV": {"2 μB": 2.73}}, "top_of_the_host's_phonon_bands_in_r²SCAN": "742 cm⁻¹, from the force constants of a perfect cell of 156 sites. Those lack the long-range field of the longest longitudinal optical waves, which may lie higher, or in a gap. Without that field a gap among the optical bands can also close, and a mode in it then isn't listed.", "local_modes": [{"r²SCAN_wavenumber_cm⁻¹": 1509, "degeneracy": 1, "lies": "103% above the host's phonon bands", "motion": "It mainly stretches In#4–H#1.", "shares_of_its_kinetic_energy": {"H#1": 0.97}, "moves_for_a_longest_of_1": {"H#1": "0.86 0.49 0.14"}, "changes_of_bonds_with_those_moves": {"H#1–Ga#2": -0.4, "H#1–Ga#3": -0.42, "H#1–In#4": 0.98}, "direction_of_H#1's_move": "82° from the c axis", "isotopes_in_r²SCAN": [{"change": "D in place of H at H#1", "wavenumber_cm⁻¹": 1087, "shift_cm⁻¹": -422.8, "ratio_of_H's_to_D's": 1.389}], "by_method_with_72_sites_and_one_k_point_cm⁻¹": {"r²SCAN": 1521, "HSE06": 1524, "PBEsol": 1456, "RPBE": 1475}, "methods'_range_as_%_of_their_mean": 4.6}, {"r²SCAN_wavenumber_cm⁻¹": 1374, "degeneracy": 1, "lies": "85% above the host's phonon bands", "shares_of_its_kinetic_energy": {"H#1": 0.95}, "moves_for_a_longest_of_1": {"H#1": "0.49 -0.87 0.02"}, "changes_of_bonds_with_those_moves": {"H#1–Ga#2": 0.83, "H#1–Ga#3": -0.81}, "direction_of_H#1's_move": "89° from the c axis", "isotopes_in_r²SCAN": [{"change": "D in place of H at H#1", "wavenumber_cm⁻¹": 1001, "shift_cm⁻¹": -373.0, "ratio_of_H's_to_D's": 1.373}], "by_method_with_72_sites_and_one_k_point_cm⁻¹": {"r²SCAN": 1387, "HSE06": 1391, "PBEsol": 1327, "RPBE": 1353}, "methods'_range_as_%_of_their_mean": 4.6}, {"r²SCAN_wavenumber_cm⁻¹": 1202, "degeneracy": 1, "lies": "62% above the host's phonon bands", "shares_of_its_kinetic_energy": {"H#1": 0.94}, "moves_for_a_longest_of_1": {"H#1": "-0.13 -0.05 0.99"}, "changes_of_bonds_with_those_moves": {"H#1–Ga#2": 0.38, "H#1–Ga#3": 0.42, "H#1–In#4": 0.21}, "direction_of_H#1's_move": "8° from the c axis", "isotopes_in_r²SCAN": [{"change": "D in place of H at H#1", "wavenumber_cm⁻¹": 889, "shift_cm⁻¹": -312.2, "ratio_of_H's_to_D's": 1.351}], "by_method_with_72_sites_and_one_k_point_cm⁻¹": {"r²SCAN": 1205, "HSE06": 1201, "PBEsol": 1146, "RPBE": 1168}, "methods'_range_as_%_of_their_mean": 5.1}], "light_atoms_in_r²SCAN": [{"atom": "H#1", "neighbours_Å": {"Ga#2": 1.835, "Ga#3": 1.84, "In#4": 1.93}, "principal_axes": [{"axis": "-0.86 -0.49 -0.14", "force_constant_eV/Å²": 8.23, "own_wavenumber_cm⁻¹": 1490, "quartiles_cm⁻¹": [1510, 1510, 1510]}, {"axis": "-0.49 0.87 -0.02", "force_constant_eV/Å²": 6.72, "own_wavenumber_cm⁻¹": 1346, "quartiles_cm⁻¹": [1370, 1370, 1370]}, {"axis": "-0.14 -0.05 0.99", "force_constant_eV/Å²": 5.1, "own_wavenumber_cm⁻¹": 1173, "quartiles_cm⁻¹": [1200, 1200, 1200]}], "harmonic_zero_point_energy_saved_by_D_meV": 72}], "bonds_by_method_with_72_sites_and_one_k_point_Å": {"mean from H#1 to Ga#2 and Ga#3": {"r²SCAN": 1.835, "HSE06": 1.848, "PBEsol": 1.854, "RPBE": 1.854}}, "host_crystal": {"primitive_cell_Å": ["3.1839 0.0000 0.0000", "-1.5920 2.7574 0.0000", "0.0000 0.0000 5.1846"], "supercell_matrices": {"156 sites": [[3, -1, 1], [-2, -3, 2], [1, -2, -2]], "72 sites": [[-2, 1, 1], [2, -1, 1], [3, 3, 1]]}}, "run_times": ["r²SCAN relaxation, force constants and local modes, in VASP, in the small cell (73 atoms): 1,570 s on 16 vCPUs (AMD EPYC).", "r²SCAN relaxation, force constants and local modes, in VASP, in the main cell (157 atoms): 8,799 s on 16 vCPUs (AMD EPYC).", "r²SCAN relaxation and displacements, in VASP, in the small cell (73 atoms): 849 s on 16 vCPUs (AMD EPYC).", "HSE06 relaxation and displacements, in VASP, in the small cell (73 atoms): 2,514 s on 32 vCPUs (AMD EPYC).", "PBEsol relaxation and displacements, in VASP, in the small cell (73 atoms): 663 s on 16 vCPUs (Intel Xeon).", "RPBE relaxation and displacements, in VASP, in the small cell (73 atoms): 545 s on 16 vCPUs (AMD EPYC).", "r²SCAN single point at another spin, in VASP, in the small cell (73 atoms): 161 s on 16 vCPUs (AMD EPYC)."]}